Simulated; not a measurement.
{"material": "P4/nmm AgLaOS(001) on I4mm Pb₂ZrTiO₆(110) [perovskite (100)]", "family": "junctions of semiconductors and insulators", "design": {"substrate": "Pb2ZrTiO6", "film": "AgLaOS", "fit": 1}, "method": "One abrupt interface between two stoichiometric slabs in vacuum, at 0 K, with the film strained to the substrate. Indices are on the axes of each space group's standard setting. Each crystal was relaxed beforehand in r²SCAN+rVV10 in VASP. The learned potential PET-MAD ranked its faces and endings, and with D3 chose the arrangement, and but for magnetic metals and some other magnets set the film's thinning and inner displacements and each slab's far face, which DFT holds as they are. r²SCAN+rVV10 in our DFT code (PAW, 480 eV, dipole correction) relaxed up to 6 Å on each side of the interface, and the same atoms of each slab alone, for up to three pairs of endings. The values are those of the pair with the highest work of separation less the cost of its two cuts, which is the potential's less what the bare slabs gain in DFT. That pair's bare film is then compared, by its shape, with a table, made once beforehand, of the substrates that this library's calculations relaxed for the same cut of its face. Here the most like of them lies clearly above the lowest in a cell that tiles this one, of those with no more paired anions. So the film is also started from that lowest slab, strained to fit, and relaxed and run in the same way as the search's. It ends 0.09 J/m² lower, so the work of separation, the film's bare levels and the dipole are that film's. The field that carries the film's band edges to the interface in the joined cell is still fitted with the search's own film. Band edges are those of the unstrained bulk crystals in HSE06, plus any spin–orbit shift, lined up by the atoms' potentials in each slab's middle, and followed to the interface along any field there. The spin–orbit shifts of Pb₂ZrTiO₆ are HSE06's own, on that build. They're how far the whole zone's edges move, against the mean potential, when the coupling is turned on. The spin–orbit shifts of AgLaOS are from r²SCAN in VASP.", "check_against_measurements": {"summary": "The valence offsets were compared with published measurements on 103 pairs, whatever face was measured, and the conduction offsets on 40, many of them derived from measured gaps. They were 0.91 and 0.93 eV off (root mean square). Half of the valence offsets were within 0.38 eV, but 19 missed by over 1 eV, and the worst by 3.9 eV. Sorted afterwards, those with a face that is said to be made neutral by a partly filled plane, or with a warning of a field, did no better than predicting no change, and those with a gap of over 6 eV were about 1.2 eV off. The work and the dipole are unchecked. About a fifth of the library was added after this comparison: most of its magnets, ordered alloys and semimetals, every crystal of over 24 atoms, and those with Pr, Nd or a noble gas.", "properties": {"valence offset": {"bar": "missed, with a mean error in a change of 0.92 eV, against a bar of 0.35 and 1.76 for predicting no change", "least_change_taken_as_resolved": "0.95 eV"}, "conduction offset": {"bar": "missed, with a mean error in a change of 0.70 eV, against a bar of 0.35 and 1.42 for predicting no change", "least_change_taken_as_resolved": "0.95 eV"}}}, "known_limit": "Our DFT code often warns that a k-mesh, which is shifted off Γ, lacks the crystal's symmetry. For 107 bulk crystals with that warning, the HSE06 gaps were within 0.1 eV of VASP's. Its effect on the slabs is untested.", "warnings": ["Pb₂ZrTiO₆ is a small ordered cell, which stands for a crystal whose mixed atoms are usually disordered. Its gap and band edges may differ from a random one's by a few tenths of an eV.", "Nothing tests how far the two crystals would react in time, or whether this interface could be grown. Other faces, endings or oxygen contents can give very different values."], "caution": "Some of these results are doubtful; see the notes after them.", "substrate": {"formula": "Pb2ZrTiO6", "space_group": "I4mm", "lattice_lengths_A": [5.683, 5.683, 8.287], "face": "(110)", "cells_in_the_ending": 1, "outer_planes_before_relaxing": "ZrTiO₄, Pb₂O₂ at 2.0 Å", "on_the_relaxed_bare_face": "each element's outermost atom lies at a depth of 0.0 Å for O, 0.1 Å for Zr, 0.2 Å for Ti and 1.7 Å for Pb", "hse06_gap_eV": 3.11, "r2scan_rvv10_gap_without_spin_orbit_coupling_eV": 2.58, "spin_orbit_coupling_included": true, "bare_ionisation_energy_eV": 5.81, "bare_electron_affinity_eV": 2.7}, "film": {"formula": "AgLaOS", "space_group": "P4/nmm", "lattice_lengths_A": [4.052, 4.052, 9.009], "face": "(001)", "cells_in_the_ending": 1, "outer_planes_before_relaxing": "Ag, S at 1.7 Å (the cut goes through a plane of Ag₂, and leaves it partly filled, with Ag)", "on_the_relaxed_bare_face": "each element's outermost atom lies at a depth of 0.0 Å for Ag, 0.7 Å for S, 2.6 Å for La and 3.8 Å for O", "note": "The lattice lengths are the unstrained crystal's, and the bare levels the strained film's.", "hse06_gap_eV": 2.39, "r2scan_rvv10_gap_without_spin_orbit_coupling_eV": 1.77, "spin_orbit_coupling_included": true, "bare_ionisation_energy_eV": 5.91, "bare_electron_affinity_eV": 3.52}, "fit": "2 cells of AgLaOS(001) on 1 of Pb₂ZrTiO₆(110), with [1-10] along [1-11], in 33.3 Å² and 82 atoms; the film is strained by +2.3% and −0.8% in the plane and −0.7% along its normal", "values": {"valence_offset_eV": 0.6, "conduction_offset_eV": -0.12, "work_of_separation_J_per_m2": null, "shortest_distance_across_A": 2.4, "interface_dipole_eV": 0.7, "alignment": "between types I and II, as the two conduction edges are nearly level"}, "standard_errors": {}, "definitions": {"valence_offset_eV": "The film's valence edge less the substrate's.", "conduction_offset_eV": "The film's conduction edge less the substrate's.", "work_of_separation_J_per_m2": "The energy to part the interface into two relaxed slabs, with the film still strained.", "shortest_distance_across_A": "The shortest distance between an atom of the substrate and one of the film.", "interface_dipole_eV": "How far joining raises the film's levels against the substrate's, from where a common vacuum level puts them."}, "search": ["Pb₂ZrTiO₆ ends, before relaxing and in one cell of its face, in ZrTiO₄, Pb₂O₂ at 2.0 Å", "AgLaOS ends, before relaxing and in one cell of its face, in Ag, S at 1.7 Å (the cut goes through a plane of Ag₂, and leaves it partly filled, with Ag)", "Pb₂ZrTiO₆'s indices are on its ordered cell's axes, and its (110) is the (100) face of its parent perovskite"], "other_endings": ["with Pb₂ZrTiO₆ ending in Pb₂O₂, ZrTiO₄ at 2.1 Å, the search's own cells rank 0.23 J/m² behind in the same DFT, and that pair was taken no further"], "bonding": "shortest distance across 2.40 Å (Ag–O, the film's atom first); contacts within 1.17 times their covalent radii and 0.7 Å of both atoms' shortest: Ag–O 12.0 per nm² at 2.40–2.47 Å, S–Zr 3.0 per nm² at 2.75 Å, S–Ti 3.0 per nm² at 2.86 Å, Ag–Zr 3.0 per nm² at 3.12 Å", "structure": {"cell_A": [[5.772, 0.0, 0.0], [-0.177, 5.769, 0.0], [0.0, 0.0, 50.4]], "symbols": "O Pb Pb O Zr Ti O O O O O Pb Pb O Zr Ti O O O O O Pb Pb O Zr Ti O O O O O Pb Pb O Zr Ti O O O O O Pb Pb O Zr Ti O O O O Ag S La O O La S Ag Ag S La O O La S Ag Ag S La O O La S Ag Ag S La O O La S Ag", "substrate_atoms": 50, "positions_from_the_learned_potential_A": [[4.8, 1.56, 6.85], [4.1, 3.86, 6.95], [1.29, 1.42, 6.88], [1.71, 3.7, 6.98], [4.5, 1.13, 8.85], [1.47, 4.09, 8.8], [3.43, 2.86, 8.9], [-0.03, 5.16, 8.74], [2.82, 5.53, 8.77], [0.63, 2.26, 8.95], [1.75, 3.92, 10.81], [1.43, 1.33, 10.96], [4.19, 4.09, 10.91], [4.72, 1.11, 10.94], [1.51, 4.14, 12.89], [4.49, 1.24, 12.89], [0.11, 5.5, 12.89], [3.18, 2.52, 12.89], [0.28, 2.45, 12.89], [3.16, 5.42, 12.89], [4.69, 1.05, 14.84], [4.25, 4.28, 14.9], [1.45, 1.39, 14.9], [1.72, 3.93, 14.96], [4.48, 1.25, 16.91], [1.52, 4.12, 16.91], [3.08, 2.61, 16.91], [0.2, 5.4, 16.91], [3.07, 5.33, 16.91], [0.36, 2.53, 16.91], [1.72, 3.93, 18.86], [1.45, 1.39, 18.92], [4.25, 4.28, 18.92], [4.69, 1.05, 18.98], [1.52, 4.12, 20.92], [4.47, 1.25, 20.93], [0.14, 5.5, 20.97], [3.16, 2.5, 20.89], [0.25, 2.46, 20.94], [3.17, 5.41, 20.89], [4.62, 1.06, 22.91], [4.31, 4.29, 22.94], [1.4, 1.33, 22.93], [1.79, 3.95, 22.98], [4.46, 1.17, 24.98], [1.48, 4.07, 24.84], [2.87, 2.37, 25.01], [0.29, 5.47, 24.78], [3.21, 5.19, 24.9], [0.19, 2.69, 24.77], [3.73, 0.47, 43.55], [5.04, 4.79, 42.43], [2.15, 4.81, 40.76], [3.73, 0.48, 39.57], [3.64, 3.36, 39.57], [5.04, 4.81, 38.34], [2.15, 4.8, 36.81], [3.73, 0.48, 35.07], [3.64, 3.37, 35.09], [5.04, 4.8, 33.36], [2.15, 4.81, 31.83], [3.72, 0.48, 30.6], [3.64, 3.36, 30.61], [5.06, 4.83, 29.41], [1.81, 4.53, 27.65], [4.03, 3.75, 26.7], [0.75, 3.35, 43.55], [2.24, 1.91, 42.43], [5.12, 1.92, 40.76], [0.75, 3.36, 39.57], [0.84, 0.48, 39.57], [2.24, 1.92, 38.34], [5.13, 1.92, 36.81], [0.75, 3.37, 35.07], [0.84, 0.48, 35.09], [2.24, 1.92, 33.36], [5.13, 1.92, 31.83], [0.75, 3.36, 30.61], [0.84, 0.48, 30.62], [2.24, 1.94, 29.41], [4.98, 1.6, 27.63], [1.54, 1.04, 26.55]], "relaxed_positions_A": [[4.8, 1.56, 6.85], [4.1, 3.86, 6.95], [1.29, 1.42, 6.88], [1.71, 3.7, 6.98], [4.5, 1.13, 8.85], [1.47, 4.09, 8.8], [3.43, 2.86, 8.9], [-0.03, 5.16, 8.74], [2.82, 5.53, 8.77], [0.63, 2.26, 8.95], [1.75, 3.92, 10.81], [1.43, 1.33, 10.96], [4.19, 4.09, 10.91], [4.72, 1.11, 10.94], [1.51, 4.14, 12.89], [4.49, 1.24, 12.89], [0.11, 5.5, 12.89], [3.18, 2.52, 12.89], [0.28, 2.45, 12.89], [3.16, 5.42, 12.89], [4.69, 1.05, 14.84], [4.25, 4.28, 14.9], [1.45, 1.39, 14.9], [1.72, 3.93, 14.96], [4.48, 1.25, 16.91], [1.52, 4.12, 16.91], [3.08, 2.61, 16.91], [0.2, 5.4, 16.91], [3.07, 5.33, 16.91], [0.36, 2.53, 16.91], [1.72, 3.93, 18.86], [1.45, 1.39, 18.92], [4.25, 4.28, 18.92], [4.69, 1.05, 18.98], [1.52, 4.13, 20.91], [4.47, 1.24, 20.93], [0.14, 5.52, 20.98], [3.16, 2.5, 20.89], [0.25, 2.47, 20.93], [3.17, 5.41, 20.89], [4.61, 1.07, 22.9], [4.31, 4.26, 22.94], [1.41, 1.33, 22.93], [1.79, 3.95, 22.98], [4.46, 1.16, 24.98], [1.47, 4.07, 24.83], [2.86, 2.35, 25.01], [0.29, 5.48, 24.77], [3.21, 5.18, 24.89], [0.18, 2.7, 24.75], [3.74, 0.48, 43.59], [5.05, 4.8, 42.47], [2.16, 4.82, 40.8], [3.74, 0.49, 39.61], [3.65, 3.37, 39.6], [5.05, 4.81, 38.38], [2.16, 4.81, 36.85], [3.74, 0.49, 35.11], [3.65, 3.38, 35.13], [5.05, 4.81, 33.39], [2.16, 4.82, 31.87], [3.73, 0.49, 30.63], [3.65, 3.37, 30.64], [5.07, 4.83, 29.43], [1.8, 4.54, 27.63], [3.99, 3.71, 26.72], [0.76, 3.36, 43.59], [2.25, 1.92, 42.47], [5.14, 1.93, 40.8], [0.76, 3.37, 39.61], [0.85, 0.49, 39.6], [2.25, 1.93, 38.38], [5.14, 1.93, 36.85], [0.76, 3.38, 35.11], [0.85, 0.49, 35.13], [2.25, 1.93, 33.39], [5.14, 1.93, 31.87], [0.76, 3.37, 30.65], [0.85, 0.49, 30.65], [2.26, 1.95, 29.43], [4.99, 1.6, 27.63], [1.55, 1.04, 26.54]], "largest_force_eV_per_A": 0.033}, "notes_on_the_results": {"warnings": ["AgLaOS's bare levels, and so the dipole, are those of its partly filled plane, and may be far from a real surface's. So may the line-up, where the crystals hardly bond.", "Alone, the slab of AgLaOS has rearranged, moving an atom of Ag by 2.9 Å. Its bare levels are that slab's, and the work is measured against it.", "The joined cell is the search's own, and wasn't started again from the lower bare film, so it may not be the lowest. A lower one would have a higher work, and could have another line-up and dipole.", "The comparison with measurements had each search's own bare slabs and joined cell, so it doesn't test a work that is found this way.", "The comparison with measurements had no search of the whole zone, and took every spin–orbit shift from r²SCAN, so it doesn't test how the edges of Pb₂ZrTiO₆ are found here."], "why_null": "Values of work_of_separation_J_per_m2 that aren't known to be sound are left out."}, "run_times": ["structure search with the learned potential PET-MAD and D3 (82 atoms): 299 s on 16 vCPUs (AMD EPYC).", "r²SCAN+rVV10 potentials and edges of a bulk crystal in our DFT code, 2 runs (8 to 10 atoms): 7 to 13 s each on 16 vCPUs (AMD EPYC, Intel Xeon).", "HSE06 band edges of a bulk crystal in our DFT code, 2 runs (8 to 10 atoms): 17 to 39 s each on 16 vCPUs (Intel Xeon).", "r²SCAN+rVV10 relaxation of a slab in our DFT code, 5 runs (32 to 82 atoms): 40 to 277 s each on 16 vCPUs (AMD EPYC).", "r²SCAN+rVV10 single point of a slab in our DFT code, 5 runs (32 to 82 atoms): 21 to 75 s each on 16 vCPUs (AMD EPYC, Intel Xeon).", "r²SCAN+rVV10 relaxation of the film that starts from the table's slab in our DFT code (32 atoms): 112 s on 16 vCPUs (Intel Xeon).", "r²SCAN+rVV10 single point of the film that starts from the table's slab in our DFT code (32 atoms): 36 s on 16 vCPUs (Intel Xeon).", "HSE06 band edges of Pb₂ZrTiO₆, at listed points and over the zone, in our DFT code (10 atoms): 21 s on 16 vCPUs (AMD EPYC).", "HSE06 band edges of Pb₂ZrTiO₆ over the zone, without and with spin–orbit coupling, each started from r²SCAN, in our DFT code (10 atoms): 351 s on 16 vCPUs (Intel Xeon).", "HSE06 band edges of AgLaOS, at listed points and over the zone, in our DFT code (8 atoms): 15 s on 16 vCPUs (Intel Xeon)."]}